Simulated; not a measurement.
{"material": "C2/m In₂Si₂O₇(110) on Fdd2 Sr₃P₄(100)", "family": "junctions of semiconductors and insulators", "design": {"substrate": "Sr3P4", "film": "In2Si2O7", "fit": 1}, "method": "One abrupt interface between two stoichiometric slabs in vacuum, at 0 K, with the film strained to the substrate. Indices are on the axes of each space group's standard setting. Each crystal was relaxed beforehand in r²SCAN+rVV10 in VASP. The learned potential PET-MAD ranked its faces and endings, and with D3 chose the arrangement, and but for magnetic metals and some other magnets set the film's thinning and inner displacements and each slab's far face, which DFT holds as they are. r²SCAN+rVV10 in our DFT code (PAW, 480 eV, dipole correction) relaxed up to 6 Å on each side of the interface, and the same atoms of each slab alone, for up to three pairs of endings. The values are those of the pair with the highest work of separation less the cost of its two cuts, which is the potential's less what the bare slabs gain in DFT. Band edges are those of the unstrained bulk crystals in HSE06, plus any spin–orbit shift from r²SCAN in VASP, lined up by the atoms' potentials in each slab's middle, and followed to the interface along any field there.", "check_against_measurements": {"summary": "The valence offsets were compared with published measurements on 103 pairs, whatever face was measured, and the conduction offsets on 40, many of them derived from measured gaps. They were 0.91 and 0.93 eV off (root mean square). Half of the valence offsets were within 0.38 eV, but 19 missed by over 1 eV, and the worst by 3.9 eV. Sorted afterwards, those with a face that is said to be made neutral by a partly filled plane, or with a warning of a field, did no better than predicting no change, and those with a gap of over 6 eV were about 1.2 eV off. The work and the dipole are unchecked. About a fifth of the library was added after this comparison: most of its magnets, ordered alloys and semimetals, every crystal of over 24 atoms, and those with Pr, Nd or a noble gas.", "properties": {"valence offset": {"bar": "missed, with a mean error in a change of 0.92 eV, against a bar of 0.35 and 1.76 for predicting no change", "least_change_taken_as_resolved": "0.95 eV"}, "conduction offset": {"bar": "missed, with a mean error in a change of 0.70 eV, against a bar of 0.35 and 1.42 for predicting no change", "least_change_taken_as_resolved": "0.95 eV"}}}, "known_limit": "Our DFT code often warns that a k-mesh, which is shifted off Γ, lacks the crystal's symmetry. For 107 bulk crystals with that warning, the HSE06 gaps were within 0.1 eV of VASP's. Its effect on the slabs is untested.", "warnings": ["Nothing tests how far the two crystals would react in time, or whether this interface could be grown. Other faces, endings or oxygen contents can give very different values."], "caution": "Some of these results are doubtful; see the notes after them.", "substrate": {"formula": "Sr3P4", "space_group": "Fdd2", "lattice_lengths_A": [14.271, 17.356, 5.837], "face": "(100)", "cells_in_the_ending": 1, "outer_planes_before_relaxing": "P, P at 1.1 Å, Sr₃ at 2.3 Å (the cut goes through a plane of P₂, and leaves it partly filled, with P)", "on_the_relaxed_bare_face": "each element's outermost atom lies at a depth of 0.0 Å for P and 0.8 Å for Sr", "hse06_gap_eV": 1.5, "r2scan_rvv10_gap_without_spin_orbit_coupling_eV": 1.08, "spin_orbit_coupling_included": true, "bare_ionisation_energy_eV": 3.96, "bare_electron_affinity_eV": 2.46}, "film": {"formula": "In2Si2O7", "space_group": "C2/m", "lattice_lengths_A": [6.643, 8.621, 4.704], "face": "(110)", "cells_in_the_ending": 1, "outer_planes_before_relaxing": "O₂, In at 0.4 Å, Si at 0.9 Å, O at 1.6 Å", "on_the_relaxed_bare_face": "each element's outermost atom lies at a depth of 0.0 Å for O, 0.7 Å for In and 0.9 Å for Si", "note": "The lattice lengths are the unstrained crystal's, and the bare levels the strained film's.", "hse06_gap_eV": 4.78, "r2scan_rvv10_gap_without_spin_orbit_coupling_eV": 3.6, "spin_orbit_coupling_included": true, "bare_ionisation_energy_eV": 8.58, "bare_electron_affinity_eV": 3.8}, "fit": "4 cells of In₂Si₂O₇(110) on 2 of Sr₃P₄(100), with [001] along [011], in 101.3 Å² and 274 atoms; the film is strained by +3.8% and −3.8% in the plane and +0.2% along its normal", "values": {"valence_offset_eV": -3.62, "conduction_offset_eV": -0.34, "work_of_separation_J_per_m2": 1.29, "shortest_distance_across_A": 1.65, "interface_dipole_eV": 1.0, "alignment": "staggered (type II), with the lower conduction edge in In₂Si₂O₇ and the higher valence edge in Sr₃P₄"}, "standard_errors": {"valence_offset_eV": 0.07, "conduction_offset_eV": 0.07, "interface_dipole_eV": 0.07}, "definitions": {"valence_offset_eV": "The film's valence edge less the substrate's.", "conduction_offset_eV": "The film's conduction edge less the substrate's.", "work_of_separation_J_per_m2": "The energy to part the interface into two relaxed slabs, with the film still strained.", "shortest_distance_across_A": "The shortest distance between an atom of the substrate and one of the film.", "interface_dipole_eV": "How far joining raises the film's levels against the substrate's, from where a common vacuum level puts them.", "standard_errors": "Rough allowances for tied endings, a field in a slab, charge in r²SCAN's bands or a semimetal's gap on the k-mesh. They aren't statistical, and leave out the method's own error."}, "search": ["the learned potential PET-MAD, with D3's dispersion, relaxed 32 placings, and has a work of separation of 1.34 J/m² for this one", "Sr₃P₄ ends, before relaxing and in one cell of its face, in P, P at 1.1 Å, Sr₃ at 2.3 Å (the cut goes through a plane of P₂, and leaves it partly filled, with P)", "In₂Si₂O₇ ends, before relaxing and in one cell of its face, in O₂, In at 0.4 Å, Si at 0.9 Å, O at 1.6 Å"], "other_endings": [], "bonding": "shortest distance across 1.65 Å (O–P, the film's atom first); contacts within 1.17 times their covalent radii and 0.7 Å of both atoms' shortest: O–P 1.0 per nm² at 1.65 Å, O–Sr 8.9 per nm² at 2.46–2.75 Å, In–P 1.0 per nm² at 2.47 Å, Si–Sr 2.0 per nm² at 3.10–3.24 Å", "structure": {"cell_A": [[-2.919, 8.678, 0.0], [-11.674, 0.0, 0.0], [0.0, 0.0, 60.48]], "symbols": "P P Sr Sr Sr P P P P Sr Sr Sr P P P P Sr Sr Sr P P P P Sr Sr Sr P P P P Sr Sr Sr P P P P Sr Sr Sr P P P P Sr Sr Sr P P P P Sr Sr Sr P P P P Sr Sr Sr P P P P Sr Sr Sr P P P P Sr Sr Sr P P P P Sr Sr Sr P P P P Sr Sr Sr P P P P Sr Sr Sr P P O O In Si O O O Si In O O O O In Si O O O Si In O O O O In Si O O O Si In O O O O In Si O O O Si In O O O O In Si O O O Si In O O O O In Si O O O Si In O O O O In Si O O O Si In O O O O In Si O O O Si In O O O O In Si O O O Si In O O O O In Si O O O Si In O O O O In Si O O O Si In O O O O In Si O O O Si In O O O O In Si O O O Si In O O O O In Si O O O Si In O O O O In Si O O O Si In O O O O In Si O O O Si In O O", "substrate_atoms": 98, "positions_from_the_learned_potential_A": [[-3.23, 7.12, 7.38], [-6.33, 0.24, 8.52], [-12.05, 2.86, 9.6], [-6.32, 8.12, 8.65], [-3.22, 6.0, 10.0], [-11.49, 0.19, 10.76], [-11.88, 5.67, 10.74], [-3.96, 1.6, 11.18], [-1.54, 4.36, 11.95], [-1.46, 1.4, 13.0], [-10.26, 4.29, 13.05], [-13.07, 7.36, 13.07], [-1.47, 4.32, 14.18], [-10.27, 7.34, 14.34], [-11.73, 3.0, 15.29], [-11.68, 8.66, 15.45], [-2.91, 2.92, 16.56], [-0.02, 0.0, 16.6], [-11.67, 5.76, 16.63], [-2.93, 0.02, 17.75], [-2.97, 5.68, 17.91], [-1.51, 1.34, 18.86], [-10.22, 4.36, 19.01], [-4.37, 1.42, 20.13], [-1.48, 4.34, 20.16], [-10.21, 7.26, 20.2], [-10.22, 4.32, 21.32], [-13.19, 7.34, 21.47], [-2.97, 3.0, 22.42], [-8.76, 8.66, 22.58], [-11.67, 2.92, 23.7], [-2.94, 0.0, 23.73], [-2.91, 5.76, 23.76], [-0.01, 0.02, 24.88], [-11.73, 5.68, 25.04], [-4.43, 1.34, 25.99], [-1.47, 4.36, 26.15], [-1.51, 1.37, 27.18], [-10.25, 4.14, 27.22], [-13.08, 7.24, 27.37], [-1.45, 4.17, 28.38], [-9.88, 6.29, 29.23], [-11.8, 2.81, 29.53], [-10.88, 8.22, 29.18], [-3.05, 3.0, 30.6], [-0.48, 0.2, 31.34], [-12.39, 5.9, 30.9], [-6.52, 8.44, 30.04], [-3.39, 0.57, 32.07], [-9.07, 7.12, 7.38], [-0.49, 0.24, 8.52], [-6.22, 2.86, 9.6], [-12.16, 8.12, 8.65], [-9.05, 6.0, 10.0], [-5.65, 0.19, 10.76], [-6.04, 5.67, 10.74], [-9.79, 1.6, 11.18], [-7.37, 4.36, 11.95], [-7.29, 1.4, 13.0], [-4.42, 4.29, 13.05], [-7.23, 7.36, 13.07], [-7.31, 4.32, 14.18], [-4.43, 7.34, 14.34], [-5.89, 3.0, 15.29], [-5.85, 8.66, 15.45], [-8.75, 2.92, 16.56], [-5.86, 0.0, 16.6], [-5.83, 5.76, 16.63], [-8.76, 0.02, 17.75], [-8.81, 5.68, 17.91], [-7.35, 1.34, 18.86], [-4.39, 4.36, 19.01], [-10.21, 1.42, 20.13], [-7.32, 4.34, 20.16], [-4.37, 7.26, 20.2], [-4.39, 4.32, 21.32], [-7.35, 7.34, 21.47], [-8.81, 3.0, 22.42], [-2.93, 8.66, 22.58], [-5.83, 2.92, 23.7], [-8.78, 0.0, 23.73], [-8.75, 5.76, 23.76], [-5.85, 0.02, 24.88], [-5.89, 5.68, 25.04], [-10.27, 1.34, 25.99], [-7.31, 4.36, 26.15], [-7.26, 1.53, 27.18], [-4.41, 4.39, 27.32], [-7.54, 7.23, 27.46], [-7.31, 4.3, 28.46], [-3.32, 6.23, 29.54], [-5.98, 2.93, 29.51], [-4.81, 7.62, 28.84], [-9.08, 3.78, 30.91], [-8.86, 7.47, 31.74], [-5.79, 5.51, 31.1], [-9.07, 0.19, 30.92], [-8.01, 1.49, 32.3], [-10.11, 8.53, 52.87], [-11.38, 5.04, 53.1], [-13.2, 5.92, 52.44], [-8.66, 0.16, 52.19], [-12.21, 7.51, 51.42], [-8.41, 1.23, 50.99], [-13.27, 5.29, 50.46], [-9.08, 6.3, 49.78], [-12.43, 7.0, 49.35], [-2.93, 7.47, 49.02], [-10.3, 6.85, 48.84], [-12.12, 8.5, 47.8], [-12.97, 5.65, 47.78], [-9.97, 8.37, 47.36], [-10.48, 0.39, 46.93], [-14.23, 7.88, 46.18], [-11.33, 5.65, 45.77], [-9.9, 7.75, 45.35], [-10.73, 6.57, 44.6], [-2.48, 7.26, 44.16], [-8.25, 1.3, 43.74], [-12.01, 7.13, 43.73], [-10.92, 0.09, 42.61], [-9.57, 8.08, 42.59], [-11.68, 8.64, 42.17], [-1.98, 4.99, 41.74], [-9.37, 5.97, 40.99], [-13.04, 5.91, 40.58], [-11.62, 8.01, 40.16], [-12.44, 6.83, 39.41], [-7.84, 1.01, 38.98], [-11.42, 5.9, 38.55], [-13.72, 7.39, 38.54], [-2.37, 4.68, 37.48], [-11.36, 8.31, 37.49], [-10.5, 0.21, 37.04], [-10.39, 7.44, 36.54], [-11.23, 6.23, 35.83], [-10.21, 8.58, 35.36], [-13.72, 8.26, 34.99], [-2.56, 6.92, 34.15], [-11.08, 5.52, 33.81], [-13.07, 6.41, 33.17], [-6.68, 0.84, 32.98], [-8.65, 4.19, 52.87], [-9.93, 0.7, 53.1], [-11.74, 1.58, 52.44], [-10.12, 4.5, 52.19], [-10.75, 3.17, 51.42], [-9.87, 5.57, 50.99], [-11.81, 0.95, 50.46], [-7.62, 1.96, 49.78], [-10.97, 2.66, 49.35], [-1.48, 3.13, 49.02], [-8.84, 2.51, 48.84], [-10.66, 4.16, 47.8], [-11.51, 1.31, 47.78], [-8.51, 4.03, 47.36], [-11.94, 4.73, 46.93], [-12.77, 3.54, 46.18], [-9.87, 1.31, 45.77], [-8.45, 3.41, 45.35], [-9.27, 2.23, 44.6], [-1.02, 2.92, 44.16], [-9.7, 5.64, 43.74], [-10.55, 2.79, 43.73], [-12.38, 4.43, 42.61], [-8.11, 3.74, 42.59], [-10.22, 4.3, 42.17], [-0.52, 0.65, 41.74], [-7.91, 1.63, 40.99], [-11.58, 1.57, 40.58], [-10.16, 3.68, 40.16], [-10.98, 2.49, 39.41], [-9.3, 5.35, 38.98], [-9.96, 1.56, 38.55], [-12.26, 3.05, 38.54], [-0.94, 0.39, 37.36], [-9.66, 4.16, 37.17], [-11.92, 4.53, 37.0], [-8.7, 3.13, 36.36], [-9.71, 1.93, 35.85], [-8.01, 3.73, 34.95], [-12.02, 3.84, 34.97], [-1.1, 2.69, 34.09], [-9.86, 1.16, 33.95], [-11.71, 1.89, 33.16], [-7.81, 5.25, 32.59], [-2.08, 2.02, 52.87], [-6.28, 7.21, 53.1], [-8.09, 8.09, 52.44], [-3.55, 2.33, 52.19], [-4.18, 1.0, 51.42], [-3.3, 3.4, 50.99], [-8.16, 7.46, 50.46], [-3.97, 8.47, 49.78], [-4.4, 0.49, 49.35], [-6.58, 0.96, 49.02], [-2.27, 0.34, 48.84], [-4.1, 1.99, 47.8], [-7.86, 7.82, 47.78], [-1.95, 1.86, 47.36], [-5.37, 2.56, 46.93], [-6.2, 1.37, 46.18], [-6.22, 7.82, 45.77], [-1.88, 1.24, 45.35], [-2.7, 0.06, 44.6], [-6.13, 0.75, 44.16], [-3.14, 3.47, 43.74], [-3.98, 0.62, 43.73], [-5.81, 2.26, 42.61], [-1.55, 1.57, 42.59], [-3.66, 2.13, 42.17], [-8.55, 7.16, 41.74], [-4.26, 8.14, 40.99], [-7.94, 8.08, 40.58], [-3.59, 1.51, 40.16], [-4.42, 0.32, 39.41], [-2.74, 3.18, 38.98], [-6.31, 8.07, 38.55], [-5.69, 0.88, 38.54], [-8.99, 6.92, 37.23], [-3.22, 1.87, 37.36], [-5.37, 2.37, 37.07], [-2.25, 0.89, 36.52], [-6.0, 8.32, 35.89], [-1.86, 1.69, 35.13], [-5.23, 1.55, 35.07], [-6.05, 0.31, 34.44], [-5.93, 7.68, 33.95], [-8.14, 7.71, 34.07], [-2.31, 3.35, 33.16], [-3.54, 6.36, 52.87], [-4.82, 2.87, 53.1], [-6.63, 3.75, 52.44], [-5.01, 6.67, 52.19], [-5.64, 5.34, 51.42], [-4.76, 7.74, 50.99], [-6.7, 3.12, 50.46], [-2.51, 4.13, 49.78], [-5.86, 4.83, 49.35], [-8.04, 5.3, 49.02], [-3.73, 4.68, 48.84], [-5.56, 6.33, 47.8], [-6.4, 3.48, 47.78], [-3.4, 6.2, 47.36], [-6.83, 6.9, 46.93], [-7.66, 5.71, 46.18], [-4.77, 3.48, 45.77], [-3.34, 5.58, 45.35], [-4.16, 4.4, 44.6], [-7.59, 5.09, 44.16], [-4.6, 7.81, 43.74], [-5.44, 4.96, 43.73], [-7.27, 6.6, 42.61], [-3.0, 5.91, 42.59], [-5.12, 6.47, 42.17], [-7.09, 2.82, 41.74], [-2.8, 3.8, 40.99], [-6.48, 3.74, 40.58], [-5.05, 5.84, 40.16], [-5.87, 4.66, 39.41], [-4.2, 7.52, 38.98], [-4.85, 3.73, 38.55], [-7.15, 5.22, 38.54], [-7.49, 2.52, 37.28], [-4.64, 6.21, 37.31], [-6.82, 6.66, 36.98], [-3.63, 5.18, 36.57], [-4.48, 3.94, 35.9], [-2.92, 5.84, 35.27], [-6.5, 5.85, 34.94], [-7.09, 4.69, 33.95], [-4.16, 3.05, 34.05], [-5.76, 4.0, 33.21], [-3.89, 7.27, 33.28]], "relaxed_positions_A": [[-3.23, 7.12, 7.38], [-6.33, 0.24, 8.52], [-12.05, 2.86, 9.6], [-6.32, 8.12, 8.65], [-3.22, 6.0, 10.0], [-11.49, 0.19, 10.76], [-11.88, 5.67, 10.74], [-3.96, 1.6, 11.18], [-1.54, 4.36, 11.95], [-1.46, 1.4, 13.0], [-10.26, 4.29, 13.05], [-13.07, 7.36, 13.07], [-1.47, 4.32, 14.18], [-10.27, 7.34, 14.34], [-11.73, 3.0, 15.29], [-11.68, 8.66, 15.45], [-2.91, 2.92, 16.56], [-0.02, 0.0, 16.6], [-11.67, 5.76, 16.63], [-2.93, 0.02, 17.75], [-2.97, 5.68, 17.91], [-1.51, 1.34, 18.86], [-10.22, 4.36, 19.01], [-4.37, 1.42, 20.13], [-1.48, 4.34, 20.16], [-10.21, 7.26, 20.2], [-10.22, 4.32, 21.32], [-13.19, 7.34, 21.47], [-2.97, 3.0, 22.42], [-8.76, 8.66, 22.58], [-11.67, 2.92, 23.7], [-2.94, 0.0, 23.73], [-2.91, 5.76, 23.76], [-0.01, 0.02, 24.88], [-11.73, 5.68, 25.04], [-4.43, 1.34, 25.99], [-1.47, 4.36, 26.15], [-1.49, 1.42, 27.17], [-10.25, 4.17, 27.23], [-13.09, 7.23, 27.36], [-1.45, 4.18, 28.4], [-9.97, 6.38, 29.2], [-11.8, 2.85, 29.58], [-11.05, 8.31, 29.26], [-3.08, 2.97, 30.58], [-0.41, 0.23, 31.32], [-12.43, 5.82, 30.89], [-6.52, 8.36, 30.14], [-3.34, 0.65, 32.15], [-9.07, 7.12, 7.38], [-0.49, 0.24, 8.52], [-6.22, 2.86, 9.6], [-12.16, 8.12, 8.65], [-9.05, 6.0, 10.0], [-5.65, 0.19, 10.76], [-6.04, 5.67, 10.74], [-9.79, 1.6, 11.18], [-7.37, 4.36, 11.95], [-7.29, 1.4, 13.0], [-4.42, 4.29, 13.05], [-7.23, 7.36, 13.07], [-7.31, 4.32, 14.18], [-4.43, 7.34, 14.34], [-5.89, 3.0, 15.29], [-5.85, 8.66, 15.45], [-8.75, 2.92, 16.56], [-5.86, 0.0, 16.6], [-5.83, 5.76, 16.63], [-8.76, 0.02, 17.75], [-8.81, 5.68, 17.91], [-7.35, 1.34, 18.86], [-4.39, 4.36, 19.01], [-10.21, 1.42, 20.13], [-7.32, 4.34, 20.16], [-4.37, 7.26, 20.2], [-4.39, 4.32, 21.32], [-7.35, 7.34, 21.47], [-8.81, 3.0, 22.42], [-2.93, 8.66, 22.58], [-5.83, 2.92, 23.7], [-8.78, 0.0, 23.73], [-8.75, 5.76, 23.76], [-5.85, 0.02, 24.88], [-5.89, 5.68, 25.04], [-10.27, 1.34, 25.99], [-7.31, 4.36, 26.15], [-7.25, 1.53, 27.23], [-4.43, 4.37, 27.32], [-7.53, 7.23, 27.47], [-7.31, 4.33, 28.46], [-3.34, 6.24, 29.52], [-5.99, 2.95, 29.56], [-4.8, 7.74, 28.92], [-9.1, 3.86, 30.9], [-8.87, 7.5, 31.74], [-5.75, 5.51, 31.11], [-8.98, 0.04, 31.22], [-7.97, 1.57, 32.33], [-10.1, 8.55, 52.86], [-11.37, 5.06, 53.1], [-13.18, 5.93, 52.43], [-8.65, 0.18, 52.19], [-12.2, 7.53, 51.42], [-8.4, 1.25, 50.98], [-13.26, 5.31, 50.45], [-9.07, 6.31, 49.78], [-12.42, 7.02, 49.34], [-2.92, 7.49, 49.02], [-10.29, 6.87, 48.84], [-12.11, 8.52, 47.79], [-12.96, 5.67, 47.78], [-9.96, 8.39, 47.36], [-10.47, 0.4, 46.93], [-14.21, 7.9, 46.17], [-11.32, 5.66, 45.76], [-9.89, 7.77, 45.34], [-10.72, 6.58, 44.59], [-2.47, 7.28, 44.16], [-8.23, 1.32, 43.74], [-12.0, 7.14, 43.72], [-10.9, 0.11, 42.6], [-9.56, 8.1, 42.59], [-11.67, 8.65, 42.17], [-1.97, 5.01, 41.74], [-9.36, 5.99, 40.98], [-13.03, 5.93, 40.57], [-11.6, 8.03, 40.15], [-12.43, 6.85, 39.4], [-7.83, 1.03, 38.97], [-11.4, 5.92, 38.55], [-13.71, 7.4, 38.53], [-2.38, 4.7, 37.5], [-11.36, 8.33, 37.51], [-10.49, 0.23, 37.0], [-10.38, 7.47, 36.54], [-11.22, 6.27, 35.84], [-10.2, 8.62, 35.37], [-13.67, 8.31, 34.95], [-2.55, 6.95, 34.15], [-11.09, 5.55, 33.8], [-13.08, 6.38, 33.2], [-6.6, 0.96, 33.02], [-8.64, 4.21, 52.86], [-9.91, 0.72, 53.1], [-11.72, 1.6, 52.43], [-10.11, 4.52, 52.19], [-10.74, 3.19, 51.42], [-9.85, 5.58, 50.98], [-11.8, 0.97, 50.45], [-7.61, 1.98, 49.78], [-10.96, 2.68, 49.34], [-1.46, 3.15, 49.02], [-8.83, 2.53, 48.84], [-10.65, 4.18, 47.79], [-11.5, 1.33, 47.78], [-8.5, 4.05, 47.36], [-11.93, 4.74, 46.93], [-12.75, 3.56, 46.17], [-9.86, 1.33, 45.76], [-8.43, 3.43, 45.34], [-9.26, 2.24, 44.59], [-1.01, 2.94, 44.16], [-9.69, 5.66, 43.74], [-10.54, 2.8, 43.72], [-12.36, 4.44, 42.6], [-8.1, 3.76, 42.59], [-10.21, 4.31, 42.17], [-0.51, 0.67, 41.74], [-7.9, 1.65, 40.98], [-11.57, 1.59, 40.57], [-10.14, 3.69, 40.15], [-10.97, 2.51, 39.4], [-9.29, 5.37, 38.97], [-9.94, 1.58, 38.55], [-12.25, 3.07, 38.53], [-0.93, 0.42, 37.38], [-9.64, 4.17, 37.19], [-11.92, 4.56, 36.98], [-8.69, 3.14, 36.37], [-9.69, 1.95, 35.86], [-7.98, 3.75, 34.98], [-12.0, 3.88, 34.99], [-1.08, 2.75, 34.09], [-9.84, 1.24, 33.92], [-11.69, 1.96, 33.17], [-7.8, 5.28, 32.63], [-2.07, 2.04, 52.86], [-6.27, 7.23, 53.1], [-8.08, 8.1, 52.43], [-3.54, 2.35, 52.19], [-4.17, 1.02, 51.42], [-3.29, 3.42, 50.98], [-8.15, 7.48, 50.45], [-3.96, 8.48, 49.78], [-4.39, 0.51, 49.34], [-6.57, 0.98, 49.02], [-2.26, 0.36, 48.84], [-4.09, 2.01, 47.79], [-7.85, 7.84, 47.78], [-1.93, 1.88, 47.36], [-5.36, 2.57, 46.93], [-6.19, 1.39, 46.17], [-6.21, 7.83, 45.76], [-1.87, 1.26, 45.34], [-2.69, 0.07, 44.59], [-6.12, 0.77, 44.16], [-3.13, 3.49, 43.74], [-3.97, 0.63, 43.72], [-5.8, 2.27, 42.6], [-1.53, 1.59, 42.59], [-3.64, 2.14, 42.17], [-8.53, 7.18, 41.74], [-4.25, 8.16, 40.98], [-7.92, 8.1, 40.57], [-3.58, 1.52, 40.15], [-4.4, 0.34, 39.4], [-2.72, 3.2, 38.97], [-6.3, 8.09, 38.55], [-5.68, 0.9, 38.53], [-8.99, 6.96, 37.27], [-3.2, 1.87, 37.38], [-5.35, 2.4, 37.04], [-2.22, 0.92, 36.52], [-5.96, 8.34, 35.91], [-1.81, 1.74, 35.16], [-5.19, 1.52, 35.14], [-6.03, 0.33, 34.45], [-5.93, 7.69, 33.96], [-8.16, 7.7, 34.09], [-2.27, 3.43, 33.17], [-3.53, 6.38, 52.86], [-4.81, 2.89, 53.1], [-6.62, 3.77, 52.43], [-5.0, 6.69, 52.19], [-5.63, 5.36, 51.42], [-4.75, 7.75, 50.98], [-6.69, 3.14, 50.45], [-2.5, 4.14, 49.78], [-5.85, 4.85, 49.34], [-8.03, 5.32, 49.02], [-3.72, 4.7, 48.84], [-5.54, 6.35, 47.79], [-6.39, 3.5, 47.78], [-3.39, 6.22, 47.36], [-6.82, 6.91, 46.93], [-7.65, 5.73, 46.17], [-4.75, 3.5, 45.76], [-3.33, 5.6, 45.34], [-4.15, 4.41, 44.59], [-7.58, 5.11, 44.16], [-4.59, 7.83, 43.74], [-5.43, 4.97, 43.72], [-7.26, 6.61, 42.6], [-2.99, 5.93, 42.59], [-5.1, 6.48, 42.17], [-7.07, 2.84, 41.74], [-2.79, 3.82, 40.98], [-6.46, 3.76, 40.57], [-5.04, 5.86, 40.15], [-5.86, 4.68, 39.4], [-4.18, 7.54, 38.97], [-4.84, 3.75, 38.55], [-7.14, 5.24, 38.53], [-7.48, 2.54, 37.31], [-4.65, 6.19, 37.34], [-6.82, 6.69, 36.96], [-3.63, 5.19, 36.56], [-4.41, 3.94, 35.86], [-2.87, 5.94, 35.36], [-6.48, 5.86, 34.97], [-7.06, 4.7, 33.97], [-4.14, 2.96, 33.98], [-5.75, 4.01, 33.24], [-3.9, 7.28, 33.29]], "largest_force_eV_per_A": 0.068}, "notes_on_the_results": {"warnings": ["The slab of Sr₃P₄ carries a field, by which its levels are put 0.20 eV higher at the interface than in its middle. The values are less sure for that.", "Alone, the slab of Sr₃P₄ has states deep in its gap, as a face that isn't fully reconstructed does. Its bare levels, the dipole and the work may therefore be far from a real surface's, and so may the line-up where the crystals hardly bond.", "The slab of In₂Si₂O₇ carries a field, by which its levels are put 0.45 eV lower at the interface than in its middle. The values are less sure for that.", "The joined cell has rearranged, moving an atom of P in Sr₃P₄ by 2.2 Å and an atom of O in In₂Si₂O₇ by 1.3 Å, and another search could end elsewhere.", "Alone, the slab of Sr₃P₄ has rearranged, moving an atom of P by 2.5 Å. Its bare levels are that slab's, and the work is measured against it."]}, "run_times": ["structure search with the learned potential PET-MAD and D3 (274 atoms): 1,338 s on 16 vCPUs (AMD EPYC).", "r²SCAN+rVV10 potentials and edges of a bulk crystal in our DFT code, 2 runs (11 to 14 atoms): 7 to 8 s each on 16 vCPUs (AMD EPYC).", "HSE06 band edges of a bulk crystal in our DFT code, 2 runs (11 to 14 atoms): 8 to 17 s each on 16 vCPUs (AMD EPYC).", "r²SCAN+rVV10 relaxation of a slab in our DFT code, 3 runs (98 to 274 atoms): 158 to 1,679 s each on 16 vCPUs (Intel Xeon).", "r²SCAN+rVV10 single point of a slab in our DFT code (274 atoms): 284 s on 60 vCPUs (Intel Xeon).", "r²SCAN+rVV10 single point of a slab in our DFT code, 2 runs (98 to 176 atoms): 79 to 208 s each on 16 vCPUs (Intel Xeon)."]}